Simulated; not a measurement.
{"formula": "Fr2TlGaF6", "space_group": "Fm-3m", "property": "orbital make-up of the electronic states", "method": {"name": "r²SCAN, with Löwdin's projections of the states", "program": "our DFT code", "known_error": "In our tests on 61 crystals, our DFT code and VASP agreed within 0.05 eV on a centre and 1 point on a share nine times in ten, but another choice of orbitals often changes a share by 10 to 60% of itself, and typically moves a centre by 0.1 eV, or by 0.3 for an early metal's d and 0.7 for a metal's p."}, "notes": ["Our DFT code projects the states on free atoms' orbitals, made orthogonal by Löwdin's method, and our own script averages over energy, so counts and shares are approximate.", "A shell's centre is the mean energy of the middle 80% of its filled states, over all its element's atoms, and its marks are the means around their 10% and 90% points. Its count includes its share of the bonds, so a formally empty shell has one too.", "What a shell has below the lowest energy that is counted, as in the 2s bands of N, O and F, is left out, so its count can be short.", "Energies are from the valence-band top, and states are counted down to −12 eV, or −17 for Tl 6s and Ga 4s. A shell may have gaps between its marks, so its centre is a mean and needn't be a level. Weight in a distant band can pull a mark far out, and the centre too.", "The shares of the highest filled and the lowest empty state are means over any states that are degenerate with them. Those within 0.3 eV can differ, since a flatter band nearby can outweigh that state.", "The rest of the states lies in shells that aren't named, such as most elements' outer s, or in no orbital, as between the atoms. Most metals' empty p shells aren't projected on, so their neighbours' counts and shares take in part of that weight.", "These states are calculated without spin–orbit coupling, which would split Tl 6p.", "The remaining notes are on the crystal's structure and ground state.", "Nearly all the compounds of Fr from which the hull is built are copies of like elements' compounds, so a missing competing phase is likelier than usual.", "Without spin–orbit coupling, the gap in r²SCAN of a halide of Tl or Pb is typically about 10% too narrow.", "With spin–orbit coupling a gap in r²SCAN is usually too narrow, so it needn't be nearer the real one than the gap without."], "values": {"filled_shells": {"Tl 6s": {"electrons_per_atom": 1.9, "centre_eV": -1.93, "lower_mark_eV": -5.2, "upper_mark_eV": -0.2}, "Tl 6p": {"electrons_per_atom": 0.5, "centre_eV": -3.74, "lower_mark_eV": -5.2, "upper_mark_eV": -2.0}, "Ga 4s": {"electrons_per_atom": 0.4, "centre_eV": -5.72, "lower_mark_eV": -6.0, "upper_mark_eV": -4.9}, "Ga 4p": {"electrons_per_atom": 0.6, "centre_eV": -3.92, "lower_mark_eV": -5.0, "upper_mark_eV": -2.4}, "F 2p": {"electrons_per_atom": 5.7, "centre_eV": -2.3, "lower_mark_eV": -4.5, "upper_mark_eV": -1.5}}, "shares_within_0.3_eV_of_the_valence_band_top_percent": {"Tl 6s": 48, "F 2p": 47, "Ga 4p": 1, "the rest": 3}, "shares_within_0.3_eV_of_the_conduction_band_bottom_percent": {"Tl 6p": 61, "Ga 4s": 7, "F 2p": 5, "Tl 6s": 1, "Ga 4p": 1, "the rest": 26}, "shares_of_the_highest_filled_state_percent": {"F 2p": 50, "Tl 6s": 47, "the rest": 3}, "shares_of_the_lowest_empty_state_percent": {"Tl 6p": 61, "Ga 4s": 8, "F 2p": 3, "Tl 6s": 1, "the rest": 26}}, "structure": {"cell": {"a": 9.243}, "sites": [["Fr", "8c", 0.25, 0.25, 0.25], ["Tl", "4a", 0, 0, 0], ["Ga", "4b", 0.5, 0.5, 0.5], ["F", "24e", 0.2937, 0, 0]], "relaxed_in": "r²SCAN", "starting_structure": "a guess, made by putting other elements into another crystal's structure, with its cell estimated from like compounds, by learned potentials and a fit to DFT's volumes"}, "ground_state": {"method": "r²SCAN", "program": "our DFT code", "energy_above_hull_meV_per_atom": 0, "magnetic_order": "none"}, "run_times": {"this_property": ["Our DFT code, r²SCAN single point with density of states (10 atoms, 5×5×5 k-mesh, 11×11×11 k-mesh for the density of states): 8 s on 16 vCPUs (Intel Xeon)."]}}